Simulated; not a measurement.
{"material": "Fd-3m La₂Hf₂O₇(110) on P2/c Lu₂WO₆(001)", "family": "junctions of semiconductors and insulators", "design": {"substrate": "Lu2WO6", "film": "La2Hf2O7", "fit": 1}, "method": "One abrupt interface between two stoichiometric slabs in vacuum, at 0 K, with the film strained to the substrate. Indices are on the axes of each space group's standard setting. Each crystal was relaxed beforehand in r²SCAN+rVV10 in VASP. The learned potential PET-MAD ranked its faces and endings, and with D3 chose the arrangement, and but for magnetic metals and some other magnets set the film's thinning and inner displacements and each slab's far face, which DFT holds as they are. r²SCAN+rVV10 in our DFT code (PAW, 480 eV, dipole correction) relaxed up to 6 Å on each side of the interface, and the same atoms of each slab alone, for up to three pairs of endings. The values are those of the pair with the highest work of separation less the cost of its two cuts, which is the potential's less what the bare slabs gain in DFT. Band edges are those of the unstrained bulk crystals in HSE06, plus any spin–orbit shift from r²SCAN in VASP, lined up by the atoms' potentials in each slab's middle, and followed to the interface along any field there.", "check_against_measurements": {"summary": "The valence offsets were compared with published measurements on 103 pairs, whatever face was measured, and the conduction offsets on 40, many of them derived from measured gaps. They were 0.91 and 0.93 eV off (root mean square). Half of the valence offsets were within 0.38 eV, but 19 missed by over 1 eV, and the worst by 3.9 eV. Sorted afterwards, those with a face that is said to be made neutral by a partly filled plane, or with a warning of a field, did no better than predicting no change, and those with a gap of over 6 eV were about 1.2 eV off. The work and the dipole are unchecked. About a fifth of the library was added after this comparison: most of its magnets, ordered alloys and semimetals, every crystal of over 24 atoms, and those with Pr, Nd or a noble gas.", "properties": {"valence offset": {"bar": "missed, with a mean error in a change of 0.92 eV, against a bar of 0.35 and 1.76 for predicting no change", "least_change_taken_as_resolved": "0.95 eV"}, "conduction offset": {"bar": "missed, with a mean error in a change of 0.70 eV, against a bar of 0.35 and 1.42 for predicting no change", "least_change_taken_as_resolved": "0.95 eV"}}}, "known_limit": "Where our DFT code holds a lanthanide's 4f shell in the core, it uses pslibrary's PAW files with an added f projector. That projector was set by agreement with VASP, so a repeat in VASP isn't wholly independent. Our DFT code often warns that a k-mesh, which is shifted off Γ, lacks the crystal's symmetry. For 107 bulk crystals with that warning, the HSE06 gaps were within 0.1 eV of VASP's. Its effect on the slabs is untested.", "warnings": ["The 4f electrons of Lu are held in the core, as for a trivalent atom, by pslibrary's PAW files with an added f projector that was set by agreement with VASP.", "Only those faces of Lu₂WO₆ that have small cells were tried, so it may have one of lower energy.", "Nothing tests how far the two crystals would react in time, or whether this interface could be grown. Other faces, endings or oxygen contents can give very different values."], "caution": "Some of these results are doubtful; see the notes after them.", "substrate": {"formula": "Lu2WO6", "space_group": "P2/c", "lattice_lengths_A": [7.454, 5.209, 11.105], "face": "(001)", "cells_in_the_ending": 1, "outer_planes_before_relaxing": "O, LuO at 1.3 Å, WO₂ at 1.7 Å, Lu₂O₂ at 3.1 Å (the cut goes through a plane of LuO₂, and leaves it partly filled, with O)", "on_the_relaxed_bare_face": "each element's outermost atom lies at a depth of 0.0 Å for O, 1.2 Å for Lu and 1.5 Å for W", "hse06_gap_eV": 4.74, "r2scan_rvv10_gap_without_spin_orbit_coupling_eV": 3.73, "spin_orbit_coupling_included": true, "bare_ionisation_energy_eV": 7.73, "bare_electron_affinity_eV": 2.99}, "film": {"formula": "La2Hf2O7", "space_group": "Fd-3m", "lattice_lengths_A": [10.736, 10.736, 10.736], "face": "(110)", "cells_in_the_ending": 1, "outer_planes_before_relaxing": "O₂, LaHf at 0.3 Å, O₂ at 0.7 Å, La₂Hf₂O₆ at 2.2 Å (the cut goes through a plane of O₄, and leaves it partly filled, with O₂)", "on_the_relaxed_bare_face": "each element's outermost atom lies at a depth of 0.0 Å for O, 0.2 Å for La and 0.4 Å for Hf", "note": "The lattice lengths are the unstrained crystal's, and the bare levels the strained film's.", "hse06_gap_eV": 5.9, "r2scan_rvv10_gap_without_spin_orbit_coupling_eV": 4.76, "spin_orbit_coupling_included": true, "bare_ionisation_energy_eV": 6.58, "bare_electron_affinity_eV": 0.67}, "fit": "1 cell of La₂Hf₂O₇(110) on 2 of Lu₂WO₆(001), with [1-10] along [100], in 77.7 Å² and 254 atoms; the film is strained by −1.8% and −3.0% in the plane and +2.0% along its normal", "values": {"valence_offset_eV": 0.76, "conduction_offset_eV": 1.92, "work_of_separation_J_per_m2": 1.77, "shortest_distance_across_A": 1.9, "interface_dipole_eV": -0.39, "alignment": "staggered (type II), with the lower conduction edge in Lu₂WO₆ and the higher valence edge in La₂Hf₂O₇"}, "standard_errors": {}, "definitions": {"valence_offset_eV": "The film's valence edge less the substrate's.", "conduction_offset_eV": "The film's conduction edge less the substrate's.", "work_of_separation_J_per_m2": "The energy to part the interface into two relaxed slabs, with the film still strained.", "shortest_distance_across_A": "The shortest distance between an atom of the substrate and one of the film.", "interface_dipole_eV": "How far joining raises the film's levels against the substrate's, from where a common vacuum level puts them."}, "search": ["the learned potential PET-MAD, with D3's dispersion, relaxed 32 placings of 2 pairs of endings, and has a work of separation of 1.81 J/m² for this one", "Lu₂WO₆ ends, before relaxing and in one cell of its face, in O, LuO at 1.3 Å, WO₂ at 1.7 Å, Lu₂O₂ at 3.1 Å (the cut goes through a plane of LuO₂, and leaves it partly filled, with O)", "La₂Hf₂O₇ ends, before relaxing and in one cell of its face, in O₂, LaHf at 0.3 Å, O₂ at 0.7 Å, La₂Hf₂O₆ at 2.2 Å (the cut goes through a plane of O₄, and leaves it partly filled, with O₂)"], "other_endings": ["in the same DFT with Lu₂WO₆ ending in LuO₂, WO₂ at 0.6 Å, Lu₂O₂ at 2.0 Å, O₂ at 2.4 Å, which ranks 0.19 J/m² behind: valence offset +0.56 eV, conduction offset +1.72 eV, dipole −0.66 eV and work of separation 1.66 J/m², with a bare ionisation energy of 7.80 eV for Lu₂WO₆ and O–W nearest across (its joined cell's furthest atom, of La, moved 0.88 Å)"], "bonding": "shortest distance across 1.90 Å (O–W, the film's atom first); contacts within 1.17 times their covalent radii and 0.7 Å of both atoms' shortest: O–W 1.3 per nm² at 1.90 Å, Hf–O 2.6 per nm² at 2.00–2.41 Å, O–Lu 2.6 per nm² at 2.10–2.25 Å, La–O 3.9 per nm² at 2.40–2.85 Å", "structure": {"cell_A": [[0.0, 7.454, 0.0], [-10.417, 0.0, 0.0], [0.0, 0.0, 56.0]], "symbols": "O O Lu O W O O O Lu Lu O O W O O Lu O O O O Lu O W O O O Lu Lu O O W O O Lu O O O O Lu O W O O O Lu Lu O O W O O Lu O O O O Lu O W O O O Lu Lu O O O W O Lu O O O O Lu O W O O O Lu Lu O O W O O Lu O O O O Lu O W O O O Lu Lu O O W O O Lu O O O O Lu O W O O O Lu Lu O O W O O Lu O O O O Lu O W O O O Lu Lu O O O W O Lu O O O O La Hf O O La La Hf Hf O O O O O O O O O O La La Hf Hf O O O O La La Hf Hf O O O O O O O O O O La La Hf Hf O O O O La La Hf Hf O O O O O O O O O O La La Hf Hf O O O O La La Hf Hf O O O O O O O O O O La La Hf Hf O O O O La La Hf Hf O O O O O O O O La Hf O O", "substrate_atoms": 144, "positions_from_the_learned_potential_A": [[-3.17, 0.87, 6.72], [-10.35, 6.55, 7.88], [-4.0, 4.47, 8.21], [-2.76, 6.17, 8.3], [-3.88, 0.44, 8.21], [-4.71, 2.24, 8.28], [-5.29, 4.48, 9.77], [-2.57, 0.9, 9.6], [-0.95, 2.37, 10.01], [-1.29, 6.3, 9.8], [-2.76, 4.02, 9.97], [-5.11, 0.43, 10.18], [-3.96, 4.48, 11.44], [-4.52, 2.74, 11.48], [-2.75, 6.1, 11.47], [-3.62, 0.68, 11.71], [-0.1, 5.64, 11.9], [-1.87, 2.05, 12.08], [-3.39, 4.29, 13.18], [-5.04, 0.74, 13.36], [-1.64, 5.61, 13.47], [-2.41, 0.18, 13.74], [-1.28, 1.84, 13.83], [-0.73, 3.6, 13.83], [-0.19, 5.97, 15.05], [-2.7, 2.25, 15.09], [-4.25, 3.88, 15.31], [-3.97, 0.15, 15.31], [-2.7, 5.51, 15.52], [-0.19, 1.79, 15.57], [-1.28, 5.92, 16.78], [-0.73, 4.16, 16.78], [-2.41, 0.12, 16.87], [-1.64, 2.15, 17.14], [-5.04, 7.02, 17.25], [-3.39, 3.47, 17.43], [-1.82, 5.72, 18.54], [-0.17, 2.17, 18.73], [-3.57, 7.04, 18.83], [-2.8, 1.61, 19.1], [-3.93, 3.27, 19.2], [-4.48, 5.03, 19.2], [-5.02, 7.4, 20.41], [-2.5, 3.68, 20.46], [-0.96, 5.31, 20.67], [-1.24, 1.58, 20.67], [-2.5, 6.94, 20.89], [-5.02, 3.22, 20.93], [-3.93, 7.35, 22.14], [-4.48, 5.59, 22.14], [-2.8, 1.55, 22.24], [-3.57, 3.58, 22.51], [-0.17, 0.99, 22.61], [-1.82, 4.9, 22.8], [-3.35, 7.19, 23.92], [-5.06, 3.53, 24.12], [-1.59, 1.08, 24.26], [-2.46, 3.07, 24.54], [-1.29, 4.73, 24.57], [-0.75, 6.47, 24.53], [-0.2, 1.34, 25.92], [-2.61, 5.18, 25.92], [-4.23, 6.75, 25.94], [-3.9, 3.05, 26.2], [-2.79, 0.97, 26.52], [-0.06, 4.7, 26.25], [-0.9, 7.05, 27.75], [-1.44, 1.39, 27.84], [-2.41, 3.16, 27.75], [-1.08, 4.83, 28.03], [-5.21, 2.28, 28.34], [-1.97, 1.23, 29.54], [-8.38, 0.87, 6.72], [-5.14, 6.55, 7.88], [-9.21, 4.47, 8.21], [-7.97, 6.17, 8.3], [-9.09, 0.44, 8.21], [-9.92, 2.24, 8.28], [-0.08, 4.48, 9.77], [-7.78, 0.9, 9.6], [-6.15, 2.37, 10.01], [-6.5, 6.3, 9.8], [-7.97, 4.02, 9.97], [-10.32, 0.43, 10.18], [-9.17, 4.48, 11.44], [-9.73, 2.74, 11.48], [-7.96, 6.1, 11.47], [-8.83, 0.68, 11.71], [-5.31, 5.64, 11.9], [-7.08, 2.05, 12.08], [-8.59, 4.29, 13.18], [-10.25, 0.74, 13.36], [-6.85, 5.61, 13.47], [-7.62, 0.18, 13.74], [-6.49, 1.84, 13.83], [-5.94, 3.6, 13.83], [-5.39, 5.97, 15.05], [-7.91, 2.25, 15.09], [-9.46, 3.88, 15.31], [-9.17, 0.15, 15.31], [-7.91, 5.51, 15.52], [-5.39, 1.79, 15.57], [-6.49, 5.92, 16.78], [-5.94, 4.16, 16.78], [-7.62, 0.12, 16.87], [-6.85, 2.15, 17.14], [-10.25, 7.02, 17.25], [-8.59, 3.47, 17.43], [-7.03, 5.72, 18.54], [-5.37, 2.17, 18.73], [-8.78, 7.04, 18.83], [-8.01, 1.61, 19.1], [-9.14, 3.27, 19.2], [-9.69, 5.03, 19.2], [-10.23, 7.4, 20.41], [-7.71, 3.68, 20.46], [-6.17, 5.31, 20.67], [-6.45, 1.58, 20.67], [-7.71, 6.94, 20.89], [-10.23, 3.22, 20.93], [-9.14, 7.35, 22.14], [-9.69, 5.59, 22.14], [-8.01, 1.55, 22.24], [-8.78, 3.58, 22.51], [-5.37, 0.99, 22.61], [-7.03, 4.9, 22.8], [-8.59, 7.15, 23.9], [-10.32, 3.56, 24.11], [-6.84, 1.02, 24.2], [-7.63, 3.01, 24.44], [-6.45, 4.69, 24.51], [-5.88, 6.45, 24.53], [-5.4, 1.4, 25.89], [-7.86, 5.08, 25.71], [-9.5, 6.81, 26.02], [-9.16, 2.94, 26.03], [-7.88, 0.9, 26.25], [-5.3, 4.7, 26.3], [-5.7, 7.0, 27.66], [-6.49, 1.26, 27.56], [-7.61, 2.98, 27.63], [-6.88, 5.06, 27.7], [-0.0, 2.62, 28.09], [-8.68, 6.2, 27.89], [-7.38, 4.95, 49.28], [-7.37, 0.85, 49.28], [-8.88, 2.91, 49.08], [-8.49, 6.63, 48.91], [-9.99, 0.63, 48.69], [-9.99, 5.18, 48.69], [-6.01, 1.08, 47.3], [-6.02, 4.73, 47.29], [-0.79, 0.95, 47.1], [-0.79, 4.87, 47.09], [-7.67, 2.9, 47.22], [-4.85, 6.63, 47.14], [-1.75, 6.63, 47.23], [-0.55, 2.91, 47.57], [-7.83, 6.63, 47.08], [-4.48, 2.91, 47.14], [-9.95, 0.76, 45.59], [-2.16, 1.35, 45.59], [-2.16, 4.47, 45.58], [-9.95, 5.06, 45.59], [-3.52, 6.64, 45.31], [-8.52, 2.91, 45.12], [-8.62, 6.63, 45.17], [-3.5, 2.91, 45.31], [-7.38, 5.08, 44.84], [-4.78, 4.44, 44.84], [-4.78, 1.38, 44.84], [-7.38, 0.73, 44.84], [-0.86, 4.77, 43.29], [-0.86, 1.04, 43.29], [-6.07, 4.77, 43.29], [-6.07, 1.04, 43.28], [-2.19, 6.63, 43.29], [-9.95, 2.91, 43.29], [-6.93, 2.91, 43.28], [-5.21, 6.64, 43.29], [-2.64, 2.91, 43.29], [-9.5, 6.63, 43.29], [-4.77, 4.45, 41.69], [-7.36, 5.09, 41.69], [-7.36, 0.72, 41.69], [-4.78, 1.36, 41.69], [-8.67, 2.91, 41.35], [-3.46, 6.63, 41.35], [-3.46, 2.91, 41.35], [-8.67, 6.63, 41.35], [-2.15, 1.36, 41.01], [-9.98, 0.72, 41.01], [-9.99, 5.09, 41.01], [-2.15, 4.45, 41.01], [-6.07, 1.04, 39.41], [-6.07, 4.77, 39.41], [-0.86, 1.04, 39.41], [-0.86, 4.77, 39.41], [-7.4, 2.91, 39.41], [-4.74, 6.63, 39.41], [-1.72, 6.63, 39.41], [-10.41, 2.91, 39.42], [-7.85, 6.63, 39.41], [-4.29, 2.9, 39.41], [-9.98, 0.72, 37.82], [-2.15, 1.36, 37.82], [-2.15, 4.45, 37.82], [-9.99, 5.09, 37.82], [-3.46, 6.63, 37.48], [-8.67, 2.91, 37.48], [-8.67, 6.63, 37.48], [-3.46, 2.91, 37.48], [-7.36, 5.09, 37.14], [-4.77, 4.45, 37.14], [-4.78, 1.37, 37.14], [-7.36, 0.72, 37.14], [-0.88, 4.75, 35.56], [-0.89, 1.05, 35.49], [-6.06, 4.79, 35.56], [-6.04, 1.04, 35.55], [-2.22, 6.64, 35.5], [-9.91, 2.88, 35.5], [-6.91, 2.91, 35.55], [-5.19, 6.64, 35.57], [-2.63, 2.89, 35.54], [-9.58, 6.6, 35.56], [-4.77, 4.49, 33.99], [-7.38, 5.07, 33.98], [-7.49, 0.67, 34.18], [-4.79, 1.41, 33.97], [-8.48, 2.76, 33.62], [-3.55, 6.7, 33.5], [-3.52, 2.92, 33.55], [-8.68, 6.64, 33.64], [-2.22, 1.37, 33.16], [-10.05, 0.69, 33.19], [-9.95, 4.99, 33.3], [-2.15, 4.48, 33.33], [-5.38, 1.35, 30.83], [-6.1, 4.86, 31.81], [-0.93, 0.96, 31.6], [-0.82, 4.8, 31.88], [-7.24, 2.67, 31.63], [-4.85, 6.78, 31.62], [-1.74, 6.57, 31.62], [-0.25, 2.91, 31.5], [-7.98, 6.52, 31.73], [-4.25, 3.12, 31.66], [-9.83, 0.65, 30.28], [-10.3, 5.09, 29.94], [-8.8, 2.8, 29.84], [-8.75, 6.5, 29.86], [-7.31, 4.89, 29.77], [-7.32, 0.78, 29.21]], "relaxed_positions_A": [[-3.17, 0.87, 6.72], [-10.35, 6.55, 7.88], [-4.0, 4.47, 8.21], [-2.76, 6.17, 8.3], [-3.88, 0.44, 8.21], [-4.71, 2.24, 8.28], [-5.29, 4.48, 9.77], [-2.57, 0.9, 9.6], [-0.95, 2.37, 10.01], [-1.29, 6.3, 9.8], [-2.76, 4.02, 9.97], [-5.11, 0.43, 10.18], [-3.96, 4.48, 11.44], [-4.52, 2.74, 11.48], [-2.75, 6.1, 11.47], [-3.62, 0.68, 11.71], [-0.1, 5.64, 11.9], [-1.87, 2.05, 12.08], [-3.39, 4.29, 13.18], [-5.04, 0.74, 13.36], [-1.64, 5.61, 13.47], [-2.41, 0.18, 13.74], [-1.28, 1.84, 13.83], [-0.73, 3.6, 13.83], [-0.19, 5.97, 15.05], [-2.7, 2.25, 15.09], [-4.25, 3.88, 15.31], [-3.97, 0.15, 15.31], [-2.7, 5.51, 15.52], [-0.19, 1.79, 15.57], [-1.28, 5.92, 16.78], [-0.73, 4.16, 16.78], [-2.41, 0.12, 16.87], [-1.64, 2.15, 17.14], [-5.04, 7.02, 17.25], [-3.39, 3.47, 17.43], [-1.82, 5.72, 18.54], [-0.17, 2.17, 18.73], [-3.57, 7.04, 18.83], [-2.8, 1.61, 19.1], [-3.93, 3.27, 19.2], [-4.48, 5.03, 19.2], [-5.02, 7.4, 20.41], [-2.5, 3.68, 20.46], [-0.96, 5.31, 20.67], [-1.24, 1.58, 20.67], [-2.5, 6.94, 20.89], [-5.02, 3.22, 20.93], [-3.93, 7.35, 22.14], [-4.48, 5.59, 22.14], [-2.8, 1.55, 22.24], [-3.57, 3.58, 22.51], [-0.17, 0.99, 22.61], [-1.82, 4.9, 22.8], [-3.36, 7.19, 23.92], [-5.04, 3.53, 24.1], [-1.6, 1.07, 24.25], [-2.45, 3.07, 24.52], [-1.29, 4.72, 24.57], [-0.76, 6.47, 24.53], [-0.2, 1.34, 25.87], [-2.63, 5.17, 25.9], [-4.25, 6.74, 25.92], [-3.91, 3.02, 26.18], [-2.79, 0.95, 26.44], [-0.06, 4.7, 26.22], [-0.88, 7.03, 27.67], [-1.42, 1.38, 27.76], [-2.37, 3.16, 27.65], [-1.04, 4.81, 28.0], [-5.17, 2.29, 28.23], [-1.96, 1.21, 29.44], [-8.38, 0.87, 6.72], [-5.14, 6.55, 7.88], [-9.21, 4.47, 8.21], [-7.97, 6.17, 8.3], [-9.09, 0.44, 8.21], [-9.92, 2.24, 8.28], [-0.08, 4.48, 9.77], [-7.78, 0.9, 9.6], [-6.15, 2.37, 10.01], [-6.5, 6.3, 9.8], [-7.97, 4.02, 9.97], [-10.32, 0.43, 10.18], [-9.17, 4.48, 11.44], [-9.73, 2.74, 11.48], [-7.96, 6.1, 11.47], [-8.83, 0.68, 11.71], [-5.31, 5.64, 11.9], [-7.08, 2.05, 12.08], [-8.59, 4.29, 13.18], [-10.25, 0.74, 13.36], [-6.85, 5.61, 13.47], [-7.62, 0.18, 13.74], [-6.49, 1.84, 13.83], [-5.94, 3.6, 13.83], [-5.39, 5.97, 15.05], [-7.91, 2.25, 15.09], [-9.46, 3.88, 15.31], [-9.17, 0.15, 15.31], [-7.91, 5.51, 15.52], [-5.39, 1.79, 15.57], [-6.49, 5.92, 16.78], [-5.94, 4.16, 16.78], [-7.62, 0.12, 16.87], [-6.85, 2.15, 17.14], [-10.25, 7.02, 17.25], [-8.59, 3.47, 17.43], [-7.03, 5.72, 18.54], [-5.37, 2.17, 18.73], [-8.78, 7.04, 18.83], [-8.01, 1.61, 19.1], [-9.14, 3.27, 19.2], [-9.69, 5.03, 19.2], [-10.23, 7.4, 20.41], [-7.71, 3.68, 20.46], [-6.17, 5.31, 20.67], [-6.45, 1.58, 20.67], [-7.71, 6.94, 20.89], [-10.23, 3.22, 20.93], [-9.14, 7.35, 22.14], [-9.69, 5.59, 22.14], [-8.01, 1.55, 22.24], [-8.78, 3.58, 22.51], [-5.37, 0.99, 22.61], [-7.03, 4.9, 22.8], [-8.59, 7.15, 23.9], [-10.3, 3.56, 24.09], [-6.84, 1.01, 24.2], [-7.62, 3.0, 24.42], [-6.45, 4.67, 24.52], [-5.89, 6.45, 24.53], [-5.4, 1.38, 25.83], [-7.87, 5.07, 25.69], [-9.51, 6.81, 26.01], [-9.16, 2.93, 26.0], [-7.89, 0.89, 26.21], [-5.31, 4.68, 26.27], [-5.7, 6.99, 27.6], [-6.49, 1.28, 27.51], [-7.59, 2.98, 27.57], [-6.88, 5.08, 27.67], [0.02, 2.63, 28.02], [-8.68, 6.19, 27.86], [-7.37, 4.94, 49.25], [-7.37, 0.84, 49.26], [-8.87, 2.9, 49.06], [-8.48, 6.62, 48.88], [-9.99, 0.62, 48.66], [-9.99, 5.17, 48.66], [-6.01, 1.07, 47.28], [-6.01, 4.72, 47.27], [-0.79, 0.94, 47.07], [-0.79, 4.86, 47.07], [-7.66, 2.89, 47.2], [-4.85, 6.62, 47.12], [-1.75, 6.63, 47.2], [-0.54, 2.9, 47.55], [-7.82, 6.62, 47.06], [-4.48, 2.9, 47.12], [-9.94, 0.75, 45.57], [-2.15, 1.34, 45.56], [-2.15, 4.46, 45.56], [-9.94, 5.05, 45.57], [-3.51, 6.63, 45.29], [-8.51, 2.9, 45.1], [-8.62, 6.62, 45.14], [-3.5, 2.9, 45.29], [-7.38, 5.07, 44.82], [-4.77, 4.43, 44.82], [-4.77, 1.37, 44.82], [-7.38, 0.72, 44.82], [-0.85, 4.76, 43.26], [-0.85, 1.03, 43.26], [-6.06, 4.76, 43.26], [-6.06, 1.04, 43.26], [-2.18, 6.62, 43.27], [-9.94, 2.9, 43.26], [-6.93, 2.9, 43.26], [-5.2, 6.63, 43.27], [-2.63, 2.9, 43.27], [-9.49, 6.62, 43.26], [-4.77, 4.44, 41.67], [-7.35, 5.08, 41.67], [-7.35, 0.71, 41.67], [-4.77, 1.36, 41.67], [-8.67, 2.9, 41.33], [-3.46, 6.63, 41.33], [-3.46, 2.9, 41.33], [-8.67, 6.62, 41.33], [-2.15, 1.35, 40.99], [-9.98, 0.71, 40.99], [-9.98, 5.08, 40.99], [-2.14, 4.44, 40.99], [-6.06, 1.03, 39.39], [-6.06, 4.76, 39.39], [-0.85, 1.03, 39.39], [-0.85, 4.76, 39.39], [-7.39, 2.9, 39.39], [-4.73, 6.62, 39.39], [-1.72, 6.62, 39.39], [-10.41, 2.9, 39.39], [-7.84, 6.62, 39.39], [-4.28, 2.89, 39.39], [-9.98, 0.71, 37.8], [-2.15, 1.36, 37.8], [-2.14, 4.44, 37.8], [-9.98, 5.08, 37.8], [-3.46, 6.63, 37.46], [-8.66, 2.9, 37.46], [-8.66, 6.62, 37.46], [-3.46, 2.9, 37.46], [-7.35, 5.08, 37.11], [-4.77, 4.44, 37.12], [-4.77, 1.36, 37.11], [-7.35, 0.71, 37.12], [-0.88, 4.74, 35.55], [-0.88, 1.03, 35.5], [-6.05, 4.78, 35.54], [-6.03, 1.04, 35.53], [-2.21, 6.63, 35.47], [-9.91, 2.88, 35.47], [-6.9, 2.91, 35.52], [-5.18, 6.64, 35.52], [-2.65, 2.87, 35.51], [-9.56, 6.59, 35.52], [-4.76, 4.47, 33.96], [-7.36, 5.07, 33.94], [-7.49, 0.65, 34.17], [-4.81, 1.4, 33.9], [-8.48, 2.75, 33.61], [-3.54, 6.69, 33.49], [-3.52, 2.91, 33.52], [-8.66, 6.63, 33.61], [-2.22, 1.35, 33.12], [-10.04, 0.68, 33.15], [-9.93, 4.97, 33.24], [-2.15, 4.47, 33.31], [-5.44, 1.31, 30.89], [-6.09, 4.85, 31.78], [-0.91, 0.94, 31.59], [-0.83, 4.77, 31.86], [-7.27, 2.68, 31.6], [-4.82, 6.75, 31.57], [-1.71, 6.55, 31.58], [-0.27, 2.89, 31.43], [-7.94, 6.55, 31.69], [-4.25, 3.11, 31.61], [-9.82, 0.64, 30.24], [-10.29, 5.08, 29.9], [-8.8, 2.8, 29.81], [-8.75, 6.49, 29.83], [-7.3, 4.88, 29.71], [-7.3, 0.79, 29.16]], "largest_force_eV_per_A": 0.011}, "notes_on_the_results": {"warnings": ["Lu₂WO₆'s bare levels, and so the dipole, are those of its partly filled plane, and may be far from a real surface's. So may the line-up, where the crystals hardly bond.", "In the slab of La₂Hf₂O₇, the elements' potentials have shifted from the bulk's by amounts that differ by 0.29 eV, and their mean places its edges.", "La₂Hf₂O₇'s bare levels, and so the dipole, are those of its partly filled plane, and may be far from a real surface's. So may the line-up, where the crystals hardly bond.", "The joined cell has rearranged, moving an atom of O in Lu₂WO₆ by 3.2 Å, and another search could end elsewhere.", "The crystals have begun to react or mix, and the values include that. These atoms have lost at least half of their shortest bonds to their own crystal, and are bonded to the other: 1 O of Lu₂WO₆ (from W to Hf).", "Alone, the slab of Lu₂WO₆ has rearranged, moving an atom of O by 2.9 Å. Its bare levels are that slab's, and the work is measured against it."]}, "run_times": ["structure search with the learned potential PET-MAD and D3 (254 atoms): 1,124 s on 16 vCPUs (AMD EPYC).", "r²SCAN+rVV10 potentials and edges of a bulk crystal in our DFT code (36 atoms): 31 s on 16 vCPUs (AMD EPYC).", "HSE06 band edges of a bulk crystal in our DFT code (36 atoms): 98 s on 60 vCPUs (AMD EPYC).", "r²SCAN+rVV10 potentials and edges of a bulk crystal in our DFT code (22 atoms): 9 s on 16 vCPUs (AMD EPYC).", "HSE06 band edges of a bulk crystal in our DFT code (22 atoms): 20 s on 60 vCPUs (AMD EPYC).", "r²SCAN+rVV10 relaxation of a slab in our DFT code, 6 runs (144 to 254 atoms): 578 to 4,685 s each on 16 vCPUs (AMD EPYC, Intel Xeon).", "r²SCAN+rVV10 single point of a slab in our DFT code, 4 runs (144 to 254 atoms): 257 to 4,818 s each on 16 vCPUs (AMD EPYC).", "r²SCAN+rVV10 relaxation of a slab in our DFT code (110 atoms): 97 s on 16 vCPUs (AMD EPYC).", "r²SCAN+rVV10 single point of a slab in our DFT code (110 atoms): 92 s on 16 vCPUs (AMD EPYC)."]}